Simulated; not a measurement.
{"formula": "EuCrH5", "space_group": "Pnma", "property": "plasma frequency and Fermi velocity", "method": {"name": "r²SCAN", "program": "The DFT code and BoltzTraP2 26.3.1", "known_error": "In our tests on 28 metals, its plasma frequencies missed the measured ones by 13% in the median and were mostly too high, most of all in the magnets Fe and FeSn, at 1.7 and 2.6 times the measured."}, "notes": ["BoltzTraP2 interpolated the bands from 360 irreducible k-points. The sums over the Fermi surface are at 300 K, without spin–orbit coupling. The plasma frequency is Drude's, unscreened. All electrons are taken to have one mean free path λ, which isn't calculated. Correlations that make electrons heavier are left out.", "r²SCAN puts europium's filled 4f states too high, so the real crystal may be a semiconductor, with no Fermi surface.", "These are the figures of the magnetic order that is given, and can change much with that order.", "The remaining notes are on the crystal's structure and ground state.", "r²SCAN can make the volume of a compound of divalent Eu 5% too small.", "r²SCAN can give a metal moments that are too large, or that the real one lacks, and can choose the wrong order."], "caution": "The crystal's structure or ground state is in some doubt; see the notes after the results.", "structure": {"cell": {"a": 4.509, "b": 4.806, "c": 11.991}, "sites": [["Eu", "4c", 0.2317, 0.25, 0.1], ["Cr", "4c", 0.2212, 0.25, 0.827], ["H", "4c", 0.4213, 0.25, 0.5901], ["H", "8d", -0.0048, 0.5252, 0.2532], ["H", "8d", 0.1894, 0.5007, 0.423]], "relaxed_in": "r²SCAN", "starting_structure": "a guess, made by putting other elements into another crystal's structure, and relaxing or resizing it with learned potentials"}, "values": {"plasma_frequency_eV": 1.03, "rms_fermi_velocity_1e5_m_per_s": 2.3, "resistivity_times_mean_free_path_1e-16_ohm_m2": 134, "lowest_plasma_frequency_eV": 0.72, "highest_plasma_frequency_eV": 1.2, "resistivity_times_mean_free_path_along_best_axis_1e-16_ohm_m2": 97.2, "resistivity_times_mean_free_path_along_worst_axis_1e-16_ohm_m2": 341, "spin_polarisation_of_current_percent": -43}, "ground_state": {"method": "r²SCAN", "program": "dft", "energy_above_hull_meV_per_atom": 0, "magnetic_order": "ferrimagnetic", "kind_of_order_is_decided_in_this_method": false}, "notes_on_the_results": {"notes": ["The plasma frequency is 1.20 eV along b, 1.09 along a and 0.72 along c, with a root mean square of 1.03.", "The resistivity times λ is 97.2 × 10⁻¹⁶ Ω m² along a, 108 along b and 341 along c, with a harmonic mean of 134.", "The mean plasma frequency is 0.55 eV for the majority spin and 0.87 eV for the minority spin, which add in squares. In these sums the two spins have 0.06 and 0.01 states per eV and atom, with root-mean-square velocities of 1.38 and 4.28 × 10⁵ m/s. With one relaxation time, the current's spin polarisation is 43%, in favour of the minority spin.", "The remaining notes are on the crystal's structure and ground state.", "The magnetic order is undecided, since the lowest states are too close to rank with confidence.", "r²SCAN puts europium's filled 4f states too high, which often closes a gap, and then makes its magnetic order unreliable. In that functional the crystal's electrons nearly fill whole bands, so the real one may well be a semiconductor."]}, "run_times": {"this_property": ["r²SCAN single point with band energies, 5 runs (28 atoms, 384 k-points, spin-polarised): from 41 s (bands at 64 k-points) to 2.0 min (bands at 320 k-points) on 16 vCPUs (Intel Xeon), summing to 5.7 min.", "BoltzTraP2, band interpolation and Boltzmann transport, 3 runs (28 atoms, 34 bands): from 8 s (360 irreducible k-points) to 11 s (64 irreducible k-points) on 4 vCPUs (AMD EPYC), summing to 29 s.", "Together these used 93 vCPU-minutes."]}}